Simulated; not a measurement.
{"material": "I-42d ZnGeP₂(110) on P-3m1 SrMg₂As₂(0001)", "family": "junctions of semiconductors and insulators", "design": {"substrate": "SrMg2As2", "film": "ZnGeP2", "fit": 1}, "method": "One abrupt interface between two stoichiometric slabs in vacuum, at 0 K, with the film strained to the substrate. Indices are on the axes of each space group's standard setting. Each crystal was relaxed beforehand in r²SCAN+rVV10 in VASP. The learned potential PET-MAD ranked its faces and endings, and with D3 chose the arrangement, and but for magnetic metals and some other magnets set the film's thinning and inner displacements and each slab's far face, which DFT holds as they are. r²SCAN+rVV10 in our DFT code (PAW, 480 eV, dipole correction) relaxed up to 6 Å on each side of the interface, and the same atoms of each slab alone, for up to three pairs of endings. The values are those of the pair with the highest work of separation less the cost of its two cuts, which is the potential's less what the bare slabs gain in DFT. Band edges are those of the unstrained bulk crystals in HSE06, plus any spin–orbit shift from r²SCAN in VASP, lined up by the atoms' potentials in each slab's middle, and followed to the interface along any field there.", "check_against_measurements": {"summary": "The valence offsets were compared with published measurements on 103 pairs, whatever face was measured, and the conduction offsets on 40, many of them derived from measured gaps. They were 0.91 and 0.93 eV off (root mean square). Half of the valence offsets were within 0.38 eV, but 19 missed by over 1 eV, and the worst by 3.9 eV. Sorted afterwards, those with a face that is said to be made neutral by a partly filled plane, or with a warning of a field, did no better than predicting no change, and those with a gap of over 6 eV were about 1.2 eV off. The work and the dipole are unchecked. About a fifth of the library was added after this comparison: most of its magnets, ordered alloys and semimetals, every crystal of over 24 atoms, and those with Pr, Nd or a noble gas.", "properties": {"valence offset": {"bar": "missed, with a mean error in a change of 0.92 eV, against a bar of 0.35 and 1.76 for predicting no change", "least_change_taken_as_resolved": "0.95 eV"}, "conduction offset": {"bar": "missed, with a mean error in a change of 0.70 eV, against a bar of 0.35 and 1.42 for predicting no change", "least_change_taken_as_resolved": "0.95 eV"}}}, "known_limit": "Our DFT code often warns that a k-mesh, which is shifted off Γ, lacks the crystal's symmetry. For 107 bulk crystals with that warning, the HSE06 gaps were within 0.1 eV of VASP's. Its effect on the slabs is untested.", "warnings": ["Nothing tests how far the two crystals would react in time, or whether this interface could be grown. Other faces, endings or oxygen contents can give very different values."], "substrate": {"formula": "SrMg2As2", "space_group": "P-3m1", "lattice_lengths_A": [4.402, 4.402, 7.389], "face": "(0001)", "cells_in_the_ending": 1, "outer_planes_before_relaxing": "Mg, As at 0.8 Å, Sr at 2.7 Å", "on_the_relaxed_bare_face": "each element's outermost atom lies at a depth of 0.0 Å for Mg, 0.6 Å for As and 2.6 Å for Sr", "hse06_gap_eV": 1.86, "r2scan_rvv10_gap_without_spin_orbit_coupling_eV": 1.7, "spin_orbit_coupling_included": true, "bare_ionisation_energy_eV": 4.19, "bare_electron_affinity_eV": 2.33}, "film": {"formula": "ZnGeP2", "space_group": "I-42d", "lattice_lengths_A": [5.432, 5.432, 10.681], "face": "(110)", "cells_in_the_ending": 1, "outer_planes_before_relaxing": "ZnGeP₂, ZnGeP₂ at 1.9 Å", "on_the_relaxed_bare_face": "each element's outermost atom lies at a depth of 0.0 Å for P, 0.8 Å for Ge and 0.8 Å for Zn", "note": "The lattice lengths are the unstrained crystal's, and the bare levels the strained film's.", "hse06_gap_eV": 1.87, "r2scan_rvv10_gap_without_spin_orbit_coupling_eV": 1.39, "spin_orbit_coupling_included": true, "bare_ionisation_energy_eV": 5.64, "bare_electron_affinity_eV": 3.77}, "fit": "3 cells of ZnGeP₂(110) on 7 of SrMg₂As₂(0001), with [1-10] along [1-100], in 117.5 Å² and 249 atoms; the film is strained by −0.8% and −3.8% in the plane and +1.8% along its normal", "values": {"valence_offset_eV": -0.12, "conduction_offset_eV": -0.12, "work_of_separation_J_per_m2": 0.81, "shortest_distance_across_A": 2.45, "interface_dipole_eV": 1.33, "alignment": "between types I and II, as the two conduction edges are nearly level"}, "standard_errors": {}, "definitions": {"valence_offset_eV": "The film's valence edge less the substrate's.", "conduction_offset_eV": "The film's conduction edge less the substrate's.", "work_of_separation_J_per_m2": "The energy to part the interface into two relaxed slabs, with the film still strained.", "shortest_distance_across_A": "The shortest distance between an atom of the substrate and one of the film.", "interface_dipole_eV": "How far joining raises the film's levels against the substrate's, from where a common vacuum level puts them."}, "search": ["the learned potential PET-MAD, with D3's dispersion, relaxed 32 placings, and has a work of separation of 0.91 J/m² for this one", "SrMg₂As₂ ends, before relaxing and in one cell of its face, in Mg, As at 0.8 Å, Sr at 2.7 Å", "ZnGeP₂ ends, before relaxing and in one cell of its face, in ZnGeP₂, ZnGeP₂ at 1.9 Å"], "other_endings": [], "bonding": "shortest distance across 2.45 Å (P–Mg, the film's atom first); contacts within 1.17 times their covalent radii and 0.7 Å of both atoms' shortest: P–Mg 4.3 per nm² at 2.45–2.62 Å, Ge–As 1.7 per nm² at 2.56–2.57 Å, Zn–As 0.9 per nm² at 2.69 Å", "structure": {"cell_A": [[0.0, 7.624, 0.0], [-15.407, -3.812, 0.0], [0.0, 0.0, 57.6]], "symbols": "Mg As Sr As Mg Mg As Sr As Mg Mg As Sr As Mg Mg As Sr As Mg Mg As Sr As Mg Mg As Sr As Mg Mg As Sr As Mg Mg As Sr As Mg Mg As Sr As Mg Mg As Sr As Mg Mg As Sr As Mg Mg As Sr As Mg Mg As Sr As Mg Mg As Sr As Mg Mg As Sr As Mg Mg As Sr As Mg Mg As Sr As Mg Mg As Sr As Mg Mg As Sr As Mg Mg As Sr As Mg Mg As Sr As Mg P Zn Ge P P Zn Ge P P Zn Ge P P Zn Ge P P Zn Ge P P Zn Ge P P Zn Ge P P Zn Ge P P Zn Ge P P Zn Ge P P Zn Ge P P Zn Ge P P Zn Ge P P Zn Ge P P Zn Ge P P Zn Ge P P Zn Ge P P Zn Ge P P Zn Ge P P Zn Ge P P Zn Ge P P Zn Ge P P Zn Ge P P Zn Ge P P Zn Ge P P Zn Ge P P Zn Ge P P Zn Ge P P Zn Ge P P Zn Ge P P Zn Ge P P Zn Ge P P Zn Ge P P Zn Ge P P Zn Ge P P Zn Ge P", "substrate_atoms": 105, "positions_from_the_learned_potential_A": [[-11.01, 1.27, 6.67], [-13.21, 2.54, 7.25], [-13.2, 0.0, 9.26], [-11.0, 1.27, 11.18], [-13.21, 2.54, 11.99], [-11.0, 1.27, 13.89], [-13.21, 2.54, 14.69], [-13.21, 0.0, 16.63], [-11.0, 1.27, 18.57], [-13.21, 2.54, 19.38], [-11.0, 1.27, 21.28], [-13.2, 2.56, 22.07], [-13.22, -0.02, 24.0], [-11.0, 1.2, 25.58], [-13.08, 2.4, 26.66], [-6.61, 1.27, 6.67], [-8.81, 2.54, 7.25], [-8.8, 0.0, 9.26], [-6.6, 1.27, 11.18], [-8.8, 2.54, 11.99], [-6.6, 1.27, 13.89], [-8.8, 2.54, 14.69], [-8.8, 0.0, 16.63], [-6.6, 1.27, 18.57], [-8.8, 2.54, 19.38], [-6.6, 1.27, 21.28], [-8.8, 2.55, 22.06], [-8.79, -0.07, 23.97], [-6.65, 1.24, 25.64], [-8.95, 2.34, 26.75], [-8.81, 5.09, 6.67], [-11.01, -1.27, 7.25], [-11.0, 3.82, 9.26], [-8.8, 5.08, 11.18], [-11.0, -1.27, 11.99], [-8.8, 5.08, 13.89], [-11.0, -1.27, 14.69], [-11.0, 3.81, 16.63], [-8.8, 5.08, 18.57], [-11.0, -1.27, 19.38], [-8.8, 5.08, 21.28], [-11.01, -1.3, 22.07], [-10.94, 3.8, 24.06], [-8.74, 4.99, 26.22], [-10.86, -1.13, 26.79], [-2.21, 1.27, 6.67], [-4.4, 2.54, 7.25], [-4.4, 0.0, 9.26], [-2.2, 1.27, 11.18], [-4.4, 2.54, 11.99], [-2.2, 1.27, 13.89], [-4.4, 2.54, 14.69], [-4.4, 0.0, 16.63], [-2.2, 1.27, 18.57], [-4.4, 2.54, 19.38], [-2.2, 1.27, 21.28], [-4.4, 2.56, 22.07], [-4.4, 0.06, 23.98], [-2.34, 1.32, 25.78], [-4.7, 2.41, 26.91], [-4.41, 5.09, 6.67], [-6.61, -1.27, 7.25], [-6.6, 3.82, 9.26], [-4.4, 5.08, 11.18], [-6.6, -1.27, 11.99], [-4.4, 5.08, 13.89], [-6.6, -1.27, 14.69], [-6.6, 3.81, 16.63], [-4.4, 5.08, 18.57], [-6.6, -1.27, 19.38], [-4.4, 5.08, 21.28], [-6.59, -1.3, 22.07], [-6.68, 3.78, 24.04], [-4.16, 5.05, 26.63], [-6.47, -1.12, 26.78], [-13.21, -2.54, 6.67], [-0.0, 2.54, 7.25], [-15.41, -3.81, 9.26], [-13.21, -2.54, 11.18], [-0.0, 2.54, 11.99], [-13.21, -2.54, 13.89], [-0.0, 2.54, 14.69], [0.0, 0.0, 16.63], [-13.21, -2.54, 18.57], [-0.0, 2.54, 19.38], [-13.21, -2.54, 21.28], [-0.0, 2.54, 22.07], [-0.01, 0.05, 24.03], [-13.39, -2.5, 26.39], [-0.32, 2.72, 26.81], [-0.0, 5.09, 6.67], [-2.2, 6.36, 7.25], [-2.2, 3.82, 9.26], [-0.0, 5.08, 11.18], [-2.2, 6.35, 11.99], [-0.0, 5.08, 13.89], [-2.2, 6.35, 14.69], [-2.2, 3.81, 16.63], [-0.0, 5.08, 18.57], [-2.2, 6.35, 19.38], [-0.0, 5.08, 21.28], [-2.21, 6.35, 22.07], [-2.2, 3.84, 24.06], [-15.3, 1.29, 25.76], [-1.85, 6.54, 26.64], [-9.24, 1.06, 50.93], [-5.23, 3.01, 50.2], [-10.32, 2.84, 50.2], [-4.1, 0.99, 50.68], [-6.84, -0.84, 48.62], [-8.22, 1.05, 48.74], [-8.12, 4.87, 48.64], [-6.85, 2.94, 48.56], [-4.26, 1.06, 46.67], [-10.71, 2.96, 46.63], [-5.58, 2.94, 46.64], [-9.41, 1.02, 46.66], [-6.85, 2.93, 44.72], [-8.16, 4.86, 44.7], [-8.16, 1.04, 44.7], [-6.85, -0.85, 44.68], [-9.42, 1.06, 42.76], [-5.59, 2.95, 42.74], [-10.72, 2.95, 42.74], [-4.28, 1.03, 42.72], [-6.85, -0.88, 40.81], [-8.16, 1.04, 40.79], [-8.16, 4.86, 40.79], [-6.85, 2.97, 40.77], [-4.28, 1.06, 38.85], [-10.72, 2.95, 38.83], [-5.59, 2.95, 38.84], [-9.42, 1.03, 38.81], [-6.85, 2.93, 36.9], [-8.16, 4.86, 36.88], [-8.16, 1.04, 36.88], [-6.85, -0.85, 36.86], [-9.42, 1.06, 34.94], [-5.59, 2.95, 34.92], [-10.72, 2.95, 34.93], [-4.28, 1.03, 34.9], [-6.88, -0.88, 33.03], [-8.14, 1.06, 33.0], [-8.18, 4.84, 32.93], [-6.85, 2.99, 32.98], [-4.35, 1.07, 31.11], [-5.63, -0.87, 31.07], [-5.63, 2.99, 31.02], [-9.35, 1.08, 31.05], [-6.64, 2.85, 28.97], [-7.97, 4.83, 28.89], [-8.21, 1.05, 29.0], [-6.85, -0.77, 29.16], [-4.1, 4.88, 50.93], [-0.09, 6.83, 50.2], [-5.19, -0.97, 50.2], [-14.37, 0.99, 50.68], [-1.71, 2.97, 48.62], [-3.08, 4.86, 48.74], [-2.99, 1.05, 48.64], [-1.72, 6.75, 48.56], [-14.53, 1.06, 46.67], [-5.58, -0.85, 46.63], [-0.44, 6.75, 46.64], [-4.27, 4.84, 46.66], [-1.71, 6.75, 44.72], [-3.02, 1.04, 44.7], [-3.02, 4.86, 44.7], [-1.72, 2.97, 44.68], [-4.28, 4.87, 42.76], [-0.45, 6.76, 42.74], [-5.59, -0.86, 42.74], [-14.56, 1.03, 42.72], [-1.71, 2.93, 40.81], [-3.02, 4.86, 40.79], [-3.02, 1.04, 40.79], [-1.72, 6.78, 40.77], [-14.56, 1.06, 38.85], [-5.59, -0.86, 38.83], [-0.45, 6.76, 38.84], [-4.28, 4.84, 38.81], [-1.71, 6.75, 36.9], [-3.02, 1.04, 36.88], [-3.02, 4.86, 36.88], [-1.72, 2.97, 36.86], [-4.28, 4.87, 34.94], [-0.45, 6.76, 34.92], [-5.59, -0.86, 34.93], [-14.56, 1.03, 34.9], [-1.71, 2.94, 33.0], [-3.02, 4.88, 32.93], [-3.02, 1.05, 32.98], [-1.69, 6.8, 32.95], [-14.57, 1.04, 31.09], [-0.52, 2.95, 30.98], [-0.41, 6.79, 31.0], [-4.31, 4.87, 30.97], [-1.75, 6.74, 29.13], [-2.77, 1.16, 29.44], [-3.11, 4.85, 28.96], [-1.66, 3.08, 28.97], [-14.37, -2.75, 50.93], [-10.37, -0.8, 50.2], [-0.05, 2.84, 50.2], [-9.24, 4.8, 50.68], [-11.98, 2.97, 48.62], [-13.35, -2.77, 48.74], [-13.26, 1.05, 48.64], [-11.99, -0.87, 48.56], [-9.39, 4.87, 46.67], [-0.44, 2.96, 46.63], [-10.71, -0.88, 46.64], [-14.54, -2.79, 46.66], [-11.99, -0.88, 44.72], [-13.29, 1.04, 44.7], [-13.29, -2.77, 44.7], [-11.99, 2.97, 44.68], [-14.56, -2.75, 42.76], [-10.72, -0.86, 42.74], [-0.45, 2.95, 42.74], [-9.42, 4.84, 42.72], [-11.99, 2.93, 40.81], [-13.29, -2.77, 40.79], [-13.29, 1.04, 40.79], [-11.99, -0.85, 40.77], [-9.42, 4.87, 38.85], [-0.45, 2.95, 38.83], [-10.72, -0.86, 38.84], [-14.56, -2.78, 38.81], [-11.99, -0.88, 36.9], [-13.29, 1.04, 36.88], [-13.29, -2.77, 36.88], [-11.99, 2.97, 36.86], [-14.56, -2.75, 34.94], [-10.72, -0.86, 34.92], [-0.45, 2.95, 34.93], [-9.42, 4.84, 34.9], [-12.02, 2.96, 33.0], [-13.34, -2.74, 32.88], [-13.26, 1.03, 33.0], [-11.96, -0.87, 32.95], [-9.38, 4.8, 30.94], [-10.77, 2.91, 31.01], [-10.59, -0.85, 31.05], [-14.53, -2.74, 30.8], [-11.84, -0.81, 29.12], [-12.93, 1.21, 29.52], [-13.06, -2.77, 28.9], [-11.72, 3.01, 28.84]], "relaxed_positions_A": [[-11.01, 1.27, 6.67], [-13.21, 2.54, 7.25], [-13.2, 0.0, 9.26], [-11.0, 1.27, 11.18], [-13.21, 2.54, 11.99], [-11.0, 1.27, 13.89], [-13.21, 2.54, 14.69], [-13.21, 0.0, 16.63], [-11.0, 1.27, 18.57], [-13.21, 2.54, 19.38], [-11.0, 1.27, 21.28], [-13.2, 2.56, 22.09], [-13.21, -0.0, 24.01], [-10.95, 1.21, 25.69], [-13.08, 2.4, 26.71], [-6.61, 1.27, 6.67], [-8.81, 2.54, 7.25], [-8.8, 0.0, 9.26], [-6.6, 1.27, 11.18], [-8.8, 2.54, 11.99], [-6.6, 1.27, 13.89], [-8.8, 2.54, 14.69], [-8.8, 0.0, 16.63], [-6.6, 1.27, 18.57], [-8.8, 2.54, 19.38], [-6.6, 1.27, 21.28], [-8.8, 2.55, 22.08], [-8.79, -0.06, 23.99], [-6.65, 1.27, 25.74], [-8.87, 2.4, 26.7], [-8.81, 5.09, 6.67], [-11.01, -1.27, 7.25], [-11.0, 3.82, 9.26], [-8.8, 5.08, 11.18], [-11.0, -1.27, 11.99], [-8.8, 5.08, 13.89], [-11.0, -1.27, 14.69], [-11.0, 3.81, 16.63], [-8.8, 5.08, 18.57], [-11.0, -1.27, 19.38], [-8.8, 5.08, 21.28], [-11.0, -1.3, 22.09], [-10.97, 3.79, 24.04], [-8.74, 5.02, 26.28], [-10.91, -1.15, 26.83], [-2.21, 1.27, 6.67], [-4.4, 2.54, 7.25], [-4.4, 0.0, 9.26], [-2.2, 1.27, 11.18], [-4.4, 2.54, 11.99], [-2.2, 1.27, 13.89], [-4.4, 2.54, 14.69], [-4.4, 0.0, 16.63], [-2.2, 1.27, 18.57], [-4.4, 2.54, 19.38], [-2.2, 1.27, 21.28], [-4.41, 2.57, 22.08], [-4.38, 0.06, 23.97], [-2.32, 1.3, 25.78], [-4.57, 2.38, 26.9], [-4.41, 5.09, 6.67], [-6.61, -1.27, 7.25], [-6.6, 3.82, 9.26], [-4.4, 5.08, 11.18], [-6.6, -1.27, 11.99], [-4.4, 5.08, 13.89], [-6.6, -1.27, 14.69], [-6.6, 3.81, 16.63], [-4.4, 5.08, 18.57], [-6.6, -1.27, 19.38], [-4.4, 5.08, 21.28], [-6.59, -1.29, 22.1], [-6.65, 3.78, 24.02], [-4.15, 5.04, 26.6], [-6.43, -1.14, 26.74], [-13.21, -2.54, 6.67], [-0.0, 2.54, 7.25], [-15.41, -3.81, 9.26], [-13.21, -2.54, 11.18], [0.0, 2.54, 11.99], [-13.21, -2.54, 13.89], [0.0, 2.54, 14.69], [0.0, 0.0, 16.63], [-13.21, -2.54, 18.57], [0.0, 2.54, 19.38], [-13.21, -2.54, 21.28], [0.01, 2.54, 22.07], [-0.01, 0.04, 24.02], [-13.41, -2.5, 26.42], [-0.33, 2.73, 26.84], [-0.0, 5.09, 6.67], [-2.2, 6.36, 7.25], [-2.2, 3.82, 9.26], [0.0, 5.08, 11.18], [-2.2, 6.35, 11.99], [0.0, 5.08, 13.89], [-2.2, 6.35, 14.69], [-2.2, 3.81, 16.63], [0.0, 5.08, 18.57], [-2.2, 6.35, 19.38], [0.0, 5.08, 21.28], [-2.21, 6.35, 22.08], [-2.17, 3.84, 24.05], [-15.28, 1.29, 25.79], [-1.83, 6.54, 26.65], [-9.29, 1.08, 50.99], [-5.28, 3.03, 50.25], [-10.37, 2.85, 50.25], [-4.15, 1.0, 50.73], [-6.89, -0.83, 48.67], [-8.27, 1.06, 48.79], [-8.18, 4.88, 48.69], [-6.91, 2.95, 48.61], [-4.31, 1.07, 46.73], [-10.76, 2.97, 46.68], [-5.63, 2.95, 46.69], [-9.46, 1.04, 46.71], [-6.9, 2.95, 44.77], [-8.21, 4.87, 44.75], [-8.21, 1.06, 44.75], [-6.91, -0.83, 44.73], [-9.47, 1.07, 42.82], [-5.64, 2.96, 42.8], [-10.78, 2.96, 42.8], [-4.34, 1.04, 42.78], [-6.9, -0.87, 40.86], [-8.21, 1.06, 40.84], [-8.21, 4.87, 40.84], [-6.91, 2.98, 40.82], [-4.34, 1.07, 38.91], [-10.78, 2.96, 38.89], [-5.64, 2.96, 38.89], [-9.47, 1.04, 38.87], [-6.9, 2.95, 36.95], [-8.21, 4.87, 36.93], [-8.21, 1.06, 36.93], [-6.91, -0.83, 36.91], [-9.47, 1.07, 35.0], [-5.64, 2.96, 34.98], [-10.78, 2.96, 34.98], [-4.34, 1.04, 34.96], [-6.94, -0.88, 33.07], [-8.17, 1.07, 33.07], [-8.24, 4.85, 32.99], [-6.91, 3.0, 33.03], [-4.39, 1.1, 31.15], [-5.63, -0.87, 31.18], [-5.68, 3.01, 31.1], [-9.4, 1.06, 31.08], [-6.65, 2.82, 28.98], [-8.13, 4.77, 28.89], [-7.86, 0.91, 29.39], [-6.76, -0.98, 29.16], [-4.16, 4.89, 50.99], [-0.15, 6.84, 50.25], [-5.24, -0.96, 50.25], [-14.42, 1.0, 50.73], [-1.76, 2.98, 48.67], [-3.14, 4.87, 48.79], [-3.04, 1.07, 48.69], [-1.77, 6.77, 48.61], [-14.58, 1.07, 46.73], [-5.63, -0.84, 46.68], [-0.5, 6.76, 46.69], [-4.33, 4.85, 46.71], [-1.77, 6.76, 44.77], [-3.07, 1.06, 44.75], [-3.07, 4.87, 44.75], [-1.77, 2.98, 44.73], [-4.34, 4.89, 42.82], [-0.51, 6.77, 42.8], [-5.64, -0.85, 42.8], [-14.61, 1.04, 42.78], [-1.77, 2.95, 40.86], [-3.07, 4.87, 40.84], [-3.07, 1.06, 40.84], [-1.77, 6.79, 40.82], [-14.61, 1.07, 38.91], [-5.64, -0.85, 38.89], [-0.5, 6.78, 38.89], [-4.34, 4.85, 38.87], [-1.77, 6.76, 36.95], [-3.07, 1.06, 36.93], [-3.07, 4.87, 36.93], [-1.77, 2.98, 36.91], [-4.34, 4.89, 35.0], [-0.51, 6.77, 34.98], [-5.64, -0.85, 34.98], [-14.61, 1.04, 34.96], [-1.76, 2.96, 33.03], [-3.06, 4.89, 33.0], [-3.06, 1.07, 33.04], [-1.74, 6.81, 32.98], [-14.63, 1.05, 31.12], [-0.58, 2.96, 31.01], [-0.46, 6.8, 31.03], [-4.32, 4.87, 30.98], [-1.79, 6.78, 29.14], [-2.82, 1.18, 29.48], [-3.13, 4.87, 28.95], [-1.69, 3.08, 28.97], [-14.43, -2.74, 50.99], [-10.42, -0.79, 50.25], [-0.1, 2.85, 50.25], [-9.29, 4.82, 50.73], [-12.03, 2.98, 48.67], [-13.41, -2.75, 48.79], [-13.31, 1.07, 48.69], [-12.04, -0.86, 48.61], [-9.44, 4.88, 46.73], [-0.49, 2.97, 46.68], [-10.77, -0.86, 46.69], [-14.6, -2.78, 46.71], [-12.04, -0.87, 44.77], [-13.34, 1.06, 44.75], [-13.34, -2.76, 44.75], [-12.04, 2.98, 44.73], [-14.61, -2.74, 42.82], [-10.78, -0.85, 42.8], [-0.5, 2.96, 42.8], [-9.47, 4.85, 42.78], [-12.04, 2.95, 40.86], [-13.34, -2.76, 40.84], [-13.34, 1.06, 40.84], [-12.04, -0.83, 40.82], [-9.47, 4.89, 38.91], [-0.51, 2.96, 38.89], [-10.78, -0.85, 38.89], [-14.61, -2.77, 38.87], [-12.04, -0.87, 36.95], [-13.34, 1.06, 36.93], [-13.34, -2.76, 36.93], [-12.04, 2.98, 36.91], [-14.61, -2.74, 35.0], [-10.78, -0.85, 34.98], [-0.5, 2.96, 34.98], [-9.47, 4.85, 34.96], [-12.05, 2.95, 33.04], [-13.38, -2.75, 32.94], [-13.33, 1.03, 33.04], [-12.01, -0.86, 32.99], [-9.43, 4.79, 30.98], [-10.83, 2.92, 31.04], [-10.67, -0.89, 31.08], [-14.58, -2.73, 30.87], [-11.9, -0.8, 29.14], [-12.97, 1.23, 29.56], [-13.13, -2.76, 28.95], [-11.76, 3.04, 28.88]], "largest_force_eV_per_A": 0.064}, "run_times": ["structure search with the learned potential PET-MAD and D3 (249 atoms): 650 s on 16 vCPUs (AMD EPYC).", "r²SCAN+rVV10 potentials and edges of a bulk crystal in our DFT code, 2 runs (5 to 8 atoms): 5 s each on 16 vCPUs (AMD EPYC).", "HSE06 band edges of a bulk crystal in our DFT code, 2 runs (5 to 8 atoms): 12 to 21 s each on 16 vCPUs (AMD EPYC).", "r²SCAN+rVV10 relaxation of a slab in our DFT code, 3 runs (105 to 249 atoms): 82 to 2,641 s each on 16 vCPUs (AMD EPYC, Intel Xeon).", "r²SCAN+rVV10 single point of a slab in our DFT code (249 atoms): 564 s on 60 vCPUs (AMD EPYC).", "r²SCAN+rVV10 single point of a slab in our DFT code, 2 runs (105 to 144 atoms): 92 to 137 s each on 16 vCPUs (AMD EPYC, Intel Xeon)."]}